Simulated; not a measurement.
{"material": "P-3m1 CaMg₂Sb₂(0001) on Pnma SrH₂(100)", "family": "junctions of semiconductors and insulators", "design": {"substrate": "SrH2", "film": "CaMg2Sb2", "fit": 1}, "method": "One abrupt interface between two stoichiometric slabs in vacuum, at 0 K, with the film strained to the substrate. Each crystal was relaxed beforehand in r²SCAN+rVV10 in VASP. The learned potential PET-MAD ranked its faces and endings, and with D3 chose the arrangement, and but for a ferromagnet set the film's thinning and inner displacements and each slab's far face, which DFT holds as they are. r²SCAN+rVV10 in our DFT code (PAW, 480 eV, dipole correction) relaxed up to 6 Å on each side of the interface, and the same atoms of each slab alone, for up to three pairs of endings. The values are those of the pair with the highest work of separation less what its two cuts cost in the potential. Band edges are those of the unstrained bulk crystals in HSE06, plus any spin–orbit shift from r²SCAN in VASP, lined up by the atoms' potentials in each slab's middle, and followed to the interface along any field there.", "check_against_measurements": {"summary": "The valence offsets were compared with published measurements on 103 pairs, whatever face was measured, and the conduction offsets on 40, many of them derived from measured gaps. They were 0.91 and 0.93 eV off (root mean square). Half of the valence offsets were within 0.38 eV, but 19 missed by over 1 eV, and the worst by 3.9 eV. Sorted afterwards, those with a face that is said to be made neutral by a partly filled plane, or with a warning of a field, did no better than predicting no change, and those with a gap of over 6 eV were about 1.2 eV off. The work and the dipole are unchecked. About a fifth of the library was added after this comparison: most of its magnets, ordered alloys and semimetals, every crystal of over 24 atoms, and those with Pr, Nd or a noble gas.", "properties": {"valence offset": {"bar": "missed, with a mean error in a change of 0.92 eV, against a bar of 0.35 and 1.76 for predicting no change", "least_change_taken_as_resolved": "0.95 eV"}, "conduction offset": {"bar": "missed, with a mean error in a change of 0.70 eV, against a bar of 0.35 and 1.42 for predicting no change", "least_change_taken_as_resolved": "0.95 eV"}}}, "warnings": ["Nothing tests whether the two crystals would react, or whether this interface could be grown. Other faces, endings or oxygen contents can give very different values."], "substrate": {"formula": "SrH2", "space_group": "Pnma", "lattice_lengths_A": [6.319, 3.831, 7.287], "face": "(100)", "cells_in_the_ending": 1, "outer_planes_before_relaxing": "H, H at 0.8 Å, Sr₂ at 1.4 Å, H at 2.1 Å", "hse06_gap_eV": 4.21, "spin_orbit_coupling_included": true, "bare_ionisation_energy_eV": 5.83, "bare_electron_affinity_eV": 1.62}, "film": {"formula": "CaMg2Sb2", "space_group": "P-3m1", "lattice_lengths_A": [4.652, 4.652, 7.538], "face": "(0001)", "cells_in_the_ending": 1, "outer_planes_before_relaxing": "Mg, Sb at 0.9 Å, Ca at 2.8 Å", "hse06_gap_eV": 1.17, "spin_orbit_coupling_included": true, "bare_ionisation_energy_eV": 3.84, "bare_electron_affinity_eV": 2.66}, "fit": "3 cells of CaMg₂Sb₂(0001) on 2 of SrH₂(100), with [01-10] along [010], in 55.8 Å² and 117 atoms; the film is strained by +4.4% and −4.9% in the plane and +0.5% along its normal", "values": {"valence_offset_eV": 1.98, "conduction_offset_eV": -1.06, "work_of_separation_J_per_m2": 0.93, "shortest_distance_across_A": 1.88, "interface_dipole_eV": -0.02, "alignment": "straddling (type I), with the lower conduction edge in CaMg₂Sb₂ and the higher valence edge in CaMg₂Sb₂"}, "standard_errors": {}, "definitions": {"valence_offset_eV": "The film's valence edge less the substrate's.", "conduction_offset_eV": "The film's conduction edge less the substrate's.", "work_of_separation_J_per_m2": "The energy to part the interface into two relaxed slabs, with the film still strained.", "shortest_distance_across_A": "The shortest distance between an atom of the substrate and one of the film.", "interface_dipole_eV": "How far joining raises the film's levels against the substrate's, from where a common vacuum level puts them."}, "search": ["the learned potential PET-MAD, with D3's dispersion, relaxed 32 placings, and has a work of separation of 0.95 J/m² for this one", "SrH₂ ends, before relaxing and in one cell of its face, in H, H at 0.8 Å, Sr₂ at 1.4 Å, H at 2.1 Å", "CaMg₂Sb₂ ends, before relaxing and in one cell of its face, in Mg, Sb at 0.9 Å, Ca at 2.8 Å"], "other_endings": [], "bonding": "shortest distance across 1.88 Å (Mg–H, the film's atom first); contacts within 1.17 times their covalent radii and 0.7 Å of both atoms' shortest: Mg–H 5.4 per nm² at 1.88–1.91 Å, Sb–Sr 5.4 per nm² at 3.75–3.83 Å", "structure": {"cell_A": [[-7.663, 0.0, 0.0], [-3.831, -7.287, 0.0], [0.0, 0.0, 53.76]], "symbols": "H H Sr Sr H H H H Sr Sr H H H H Sr Sr H H H H Sr Sr H H H H Sr Sr H H H H Sr Sr H H H H Sr Sr H H H H Sr Sr H H H H Sr Sr H H H H Sr Sr H H H H Sr Sr H H H H Sr Sr H H Mg Sb Ca Sb Mg Mg Sb Ca Sb Mg Mg Sb Ca Sb Mg Mg Sb Ca Sb Mg Mg Sb Ca Sb Mg Mg Sb Ca Sb Mg Mg Sb Ca Sb Mg Mg Sb Ca Sb Mg Mg Sb Ca Sb Mg", "substrate_atoms": 72, "positions_from_the_learned_potential_A": [[-4.79, -2.31, 6.92], [-4.78, -6.66, 7.19], [-6.7, -0.92, 7.79], [-4.79, -4.44, 8.14], [-6.7, -3.2, 8.73], [-6.7, -6.02, 9.38], [-4.79, -1.33, 9.76], [-4.79, -4.18, 10.55], [-6.7, -2.82, 11.12], [-4.79, -6.5, 11.21], [-6.7, -0.52, 11.85], [-6.7, -4.94, 12.58], [-4.79, -2.35, 12.92], [-4.79, -6.77, 13.67], [-6.7, -0.82, 14.26], [-4.79, -4.46, 14.4], [-6.7, -3.13, 14.99], [-6.7, -5.99, 15.74], [-4.79, -1.3, 16.08], [-4.79, -4.16, 16.83], [-6.7, -2.82, 17.42], [-4.79, -6.47, 17.55], [-6.7, -0.52, 18.15], [-6.7, -4.94, 18.9], [-4.79, -2.35, 19.24], [-4.78, -6.78, 20.0], [-6.71, -0.88, 20.57], [-4.8, -4.45, 20.68], [-6.71, -3.16, 21.27], [-6.73, -5.75, 21.89], [-4.98, -1.44, 22.41], [-4.75, -4.21, 23.1], [-6.7, -3.06, 23.73], [-4.71, -6.57, 23.84], [-6.49, -0.77, 24.65], [-6.7, -5.57, 24.77], [-8.62, -2.31, 6.92], [-8.61, -6.66, 7.19], [-2.87, -0.92, 7.79], [-8.62, -4.44, 8.14], [-2.87, -3.2, 8.73], [-10.53, -6.02, 9.38], [-0.95, -1.33, 9.76], [-8.62, -4.18, 10.55], [-2.87, -2.82, 11.12], [-8.62, -6.5, 11.21], [-2.87, -0.52, 11.85], [-2.87, -4.94, 12.58], [-8.62, -2.35, 12.92], [-8.62, -6.77, 13.67], [-2.87, -0.82, 14.26], [-8.62, -4.46, 14.4], [-2.87, -3.13, 14.99], [-10.54, -5.99, 15.74], [-0.96, -1.3, 16.08], [-8.62, -4.16, 16.83], [-2.87, -2.82, 17.42], [-8.62, -6.47, 17.55], [-2.87, -0.52, 18.15], [-2.87, -4.94, 18.9], [-8.62, -2.35, 19.24], [-8.64, -6.78, 20.0], [-2.88, -0.74, 20.68], [-8.62, -4.45, 20.67], [-2.87, -3.1, 21.24], [-10.53, -6.08, 22.07], [-8.38, -1.41, 22.46], [-8.67, -4.15, 23.1], [-2.9, -2.76, 23.6], [-8.66, -6.48, 23.79], [-2.88, -0.46, 23.38], [-2.8, -4.86, 24.8], [-9.22, -6.17, 46.84], [-2.75, -3.74, 46.23], [-4.06, -6.17, 44.26], [-9.15, -6.17, 42.42], [-2.69, -3.74, 41.48], [-9.2, -6.17, 39.52], [-2.74, -3.74, 38.58], [-4.03, -6.17, 36.71], [-9.15, -6.17, 34.85], [-2.69, -3.74, 33.91], [-9.2, -6.17, 31.94], [-2.73, -3.74, 31.02], [-4.06, -6.15, 29.22], [-9.04, -6.24, 27.68], [-2.68, -4.14, 26.54], [-5.39, -3.74, 46.84], [-6.58, -1.31, 46.23], [-7.89, -3.74, 44.26], [-5.32, -3.74, 42.42], [-6.52, -1.31, 41.48], [-5.37, -3.74, 39.52], [-6.58, -1.31, 38.58], [-7.86, -3.74, 36.71], [-5.32, -3.74, 34.85], [-6.52, -1.31, 33.91], [-5.37, -3.74, 31.94], [-6.56, -1.31, 31.01], [-7.81, -3.65, 29.14], [-5.3, -3.61, 27.16], [-6.51, -1.1, 26.54], [-1.56, -1.31, 46.84], [-6.58, -6.17, 46.23], [-4.06, -1.31, 44.26], [-1.49, -1.31, 42.42], [-6.52, -6.17, 41.48], [-1.54, -1.31, 39.52], [-6.58, -6.17, 38.58], [-4.03, -1.31, 36.71], [-1.49, -1.31, 34.85], [-6.52, -6.17, 33.91], [-1.54, -1.31, 31.94], [-6.58, -6.17, 31.02], [-3.93, -1.41, 29.13], [-1.57, -1.4, 26.8], [-6.58, -6.02, 26.58]], "relaxed_positions_A": [[-4.79, -2.31, 6.92], [-4.78, -6.66, 7.19], [-6.7, -0.92, 7.79], [-4.79, -4.44, 8.14], [-6.7, -3.2, 8.73], [-6.7, -6.02, 9.38], [-4.79, -1.33, 9.76], [-4.79, -4.18, 10.55], [-6.7, -2.82, 11.12], [-4.79, -6.5, 11.21], [-6.7, -0.52, 11.85], [-6.7, -4.94, 12.58], [-4.79, -2.35, 12.92], [-4.79, -6.77, 13.67], [-6.7, -0.82, 14.26], [-4.79, -4.46, 14.4], [-6.7, -3.13, 14.99], [-6.7, -5.99, 15.74], [-4.79, -1.3, 16.08], [-4.79, -4.16, 16.83], [-6.7, -2.82, 17.42], [-4.79, -6.47, 17.55], [-6.7, -0.52, 18.15], [-6.7, -4.94, 18.9], [-4.79, -2.35, 19.24], [-4.77, -6.77, 20.01], [-6.7, -0.87, 20.57], [-4.79, -4.45, 20.67], [-6.7, -3.16, 21.26], [-6.72, -5.75, 21.92], [-4.98, -1.43, 22.41], [-4.74, -4.23, 23.1], [-6.7, -3.08, 23.71], [-4.71, -6.57, 23.82], [-6.48, -0.79, 24.67], [-6.7, -5.55, 24.78], [-8.62, -2.31, 6.92], [-8.61, -6.66, 7.19], [-2.87, -0.92, 7.79], [-8.62, -4.44, 8.14], [-2.87, -3.2, 8.73], [-10.53, -6.02, 9.38], [-0.95, -1.33, 9.76], [-8.62, -4.18, 10.55], [-2.87, -2.82, 11.12], [-8.62, -6.5, 11.21], [-2.87, -0.52, 11.85], [-2.87, -4.94, 12.58], [-8.62, -2.35, 12.92], [-8.62, -6.77, 13.67], [-2.87, -0.82, 14.26], [-8.62, -4.46, 14.4], [-2.87, -3.13, 14.99], [-10.54, -5.99, 15.74], [-0.96, -1.3, 16.08], [-8.62, -4.16, 16.83], [-2.87, -2.82, 17.42], [-8.62, -6.47, 17.55], [-2.87, -0.52, 18.15], [-2.87, -4.94, 18.9], [-8.62, -2.35, 19.24], [-8.64, -6.77, 20.0], [-2.88, -0.74, 20.66], [-8.62, -4.44, 20.66], [-2.87, -3.09, 21.24], [-10.53, -6.06, 22.06], [-8.38, -1.41, 22.46], [-8.68, -4.16, 23.09], [-2.9, -2.77, 23.59], [-8.65, -6.49, 23.78], [-2.88, -0.47, 23.38], [-2.79, -4.84, 24.83], [-9.23, -6.16, 46.91], [-2.76, -3.74, 46.31], [-4.07, -6.17, 44.33], [-9.16, -6.17, 42.49], [-2.7, -3.74, 41.56], [-9.21, -6.16, 39.59], [-2.75, -3.74, 38.65], [-4.04, -6.17, 36.79], [-9.16, -6.17, 34.92], [-2.7, -3.74, 33.98], [-9.21, -6.16, 32.01], [-2.73, -3.74, 31.08], [-4.05, -6.14, 29.26], [-9.06, -6.24, 27.67], [-2.69, -4.11, 26.56], [-5.4, -3.74, 46.91], [-6.59, -1.31, 46.31], [-7.9, -3.74, 44.33], [-5.33, -3.74, 42.49], [-6.53, -1.31, 41.56], [-5.38, -3.74, 39.59], [-6.58, -1.31, 38.65], [-7.87, -3.74, 36.79], [-5.33, -3.74, 34.92], [-6.53, -1.31, 33.98], [-5.38, -3.74, 32.01], [-6.57, -1.31, 31.06], [-7.82, -3.67, 29.2], [-5.31, -3.62, 27.24], [-6.51, -1.13, 26.55], [-1.57, -1.31, 46.91], [-6.59, -6.17, 46.31], [-4.07, -1.31, 44.33], [-1.5, -1.31, 42.49], [-6.53, -6.17, 41.56], [-1.55, -1.31, 39.59], [-6.58, -6.16, 38.65], [-4.04, -1.31, 36.79], [-1.5, -1.31, 34.92], [-6.53, -6.17, 33.98], [-1.55, -1.31, 32.01], [-6.57, -6.17, 31.08], [-3.94, -1.39, 29.2], [-1.59, -1.4, 26.84], [-6.58, -6.02, 26.6]], "largest_force_eV_per_A": 0.052}, "run_times": ["structure search with the learned potential PET-MAD and D3 (117 atoms): 103 s on 16 vCPUs (AMD EPYC).", "r²SCAN+rVV10 potentials and edges of a bulk crystal in our DFT code, 2 runs (5 to 12 atoms): 6 s each on 16 vCPUs (Intel Xeon).", "HSE06 band edges of a bulk crystal in our DFT code, 2 runs (5 to 12 atoms): 5 to 7 s each on 16 vCPUs (AMD EPYC).", "r²SCAN+rVV10 relaxation of a slab in our DFT code, 3 runs (45 to 117 atoms): 47 to 394 s each on 16 vCPUs (Intel Xeon).", "r²SCAN+rVV10 single point of a slab in our DFT code, 3 runs (45 to 117 atoms): 34 to 159 s each on 16 vCPUs (AMD EPYC)."]}